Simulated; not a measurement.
{"formula": "Y7S", "space_group": "Cmcm", "property": "altermagnetism and spin splitting", "method": {"name": "r²SCAN", "program": "dft", "known_error": "Its classing of a given order agreed with a second analysis for all 137 antiferromagnets in our tests, so it is as sure as the calculated order and structure."}, "notes": ["These values belong to the calculated collinear order, which may well not be the real one, and another order would have others."], "caution": "The crystal's structure or ground state is in some doubt; see the notes after the results.", "values": {"is_altermagnet": false, "largest_spin_moment_within_a_sphere_μB": 0.3}, "structure": {"cell": {"a": 3.763, "b": 12.372, "c": 20.528}, "sites": [["Y", "4c", 0, 0.0024, 0.25], ["Y", "8f", 0, 0.1395, 0.0254], ["Y", "8f", 0, 0.2772, 0.6632], ["Y", "8f", 0, 0.449, 0.1094], ["S", "4c", 0, 0.3303, 0.25]], "relaxed_in": "r²SCAN", "starting_structure": "a guess, made by putting other elements into a known structure and scaling its cell"}, "ground_state": {"method": "r²SCAN", "program": "dft", "energy_above_hull_meV_per_atom": 99, "magnetic_order": "antiferromagnetic"}, "notes_on_the_results": {"notes": ["In the calculated order, spins are parallel out to 3.56 Å, and opposed in all of the Y1–Y3 pairs at 3.76 Å and in none of the Y1–Y1 pairs at 3.76 Å. An element's sites are numbered as they come in the structure. The real crystal's pattern can be another.", "It isn't an altermagnet, since a translation takes one spin's atoms to the other's, which makes the two spins' bands the same at every k-point. None of the orders that were searched is one.", "The remaining notes are on the crystal's structure and ground state.", "The crystal's relaxation moved far from the starting structure.", "DFT often gives a metal weak moments that the real one lacks, so this one's may not be real."]}}